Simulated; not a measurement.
{"formula": "RaLaCuO2(BO3)", "space_group": "P4bm", "property": "magnetic ground state among collinear orders", "method": {"name": "r²SCAN", "program": "dft", "known_error": "On insulators without a U in our tests, it told rightly whether a magnet has a net moment or is an antiferromagnet in 124 of 135, missed measured ordered moments by 0.4 μB on average, and gave an order to 9 of 22 that really have none."}, "notes": ["The moments are spins alone, and a site's is that within a sphere whose radius is about 0.4 of its atom's shortest bond.", "The values with spin–orbit coupling rest on a further run, with no atom moved and the spins started along c. All the others leave it out.", "Nearly all the compounds of Ra from which the hull is built are copies of like elements' compounds, so a missing competing phase is likelier than usual."], "caution": "Some of these results are doubtful; see the notes after them.", "values": {"magnetic_order": "antiferromagnetic", "kind_of_order_is_decided_in_this_method": true, "net_moment_μB_per_formula_unit": 0.0, "site_moments_μB": {"Cu": [0.51, -0.51]}, "with_spin_orbit": {"sizes_of_spin_moments_μB": {"Cu": 0.51}}, "without_it_on_the_same_k_points": {"sizes_of_spin_moments_μB": {"Cu": 0.51}}, "list_of_orders": [{"order": "the ground state's order (spins opposed in all of the Cu–Cu pairs at 3.96 Å, none at 5.60 Å and none at 7.70 Å)", "energy_meV_per_magnetic_atom": -68}, {"order": "spins opposed in all of the Cu–Cu pairs at 3.96 Å, none at 5.60 Å and all at 7.70 Å", "energy_meV_per_magnetic_atom": -68}, {"order": "spins opposed in half of the Cu–Cu pairs at 3.96 Å, half at 5.60 Å and all at 7.70 Å", "energy_meV_per_magnetic_atom": -13.9}, {"order": "spins opposed in half of the Cu–Cu pairs at 3.96 Å, half at 5.60 Å and none at 7.70 Å", "energy_meV_per_magnetic_atom": -13.8}, {"order": "parallel spins (0.1 μB on Cu)", "energy_meV_per_magnetic_atom": 0}]}, "structure": {"cell": {"a": 5.606, "c": 7.671}, "sites": [["Ra", "2a", 0, 0, 0], ["La", "2a", 0, 0, 0.4983], ["Cu", "2b", 0.5, 0, 0.276], ["B", "2b", 0.5, 0, 0.7629], ["O", "2b", 0.5, 0, 0.9435], ["O", "4c", 0.1527, 0.6527, 0.6761], ["O", "4c", 0.2525, 0.7525, 0.2919]], "relaxed_in": "r²SCAN", "starting_structure": "a guess, made by putting other elements into another crystal's structure, with its cell estimated from like compounds, by learned potentials and a fit to DFT's volumes"}, "ground_state": {"method": "r²SCAN", "program": "dft", "energy_above_hull_meV_per_atom": 0}, "notes_on_the_results": {"notes": ["By their coarse meshes of k-points, the list's energies can be several meV off.", "Spins are opposed in all of the Cu–Cu pairs at 3.96 Å and in none at 5.61 Å. The spins form alternating (100) layers, 2.8 Å apart. The pairs that O bridges at over 140° are Cu–O–Cu at 3.96 Å (173°), all opposed.", "This is the lowest state found from 11 collinear starts. The list's distances and energies, per Cu, are from rougher runs with fewer k-points, on the structure relaxed from parallel spins. With the two compared states relaxed and with the full k-points, this state lies 76 meV per Cu below the state without moments. The list leaves out further states, from +6.9 up. In the list, the state at 0 is a metal.", "Without a U, the gap in r²SCAN of a compound with moments on an open d shell can be several times too narrow."]}}